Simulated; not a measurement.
{"subject": "a clean grain boundary", "material": "MoSi2 (C11b)", "boundary": "(213) twin boundary", "method": "Plane-wave PAW DFT in our DFT code, at 0 K, without vibrations or spin–orbit coupling. The cell is a periodic bicrystal of 60 atoms, with two equivalent boundaries about 13 Å apart. r²SCAN relaxed its atoms (to 0.01 eV/Å, from a shaken start in place of the program's test for saddles) and its third vector, with the other two held at r²SCAN's bulk lattice. The boundary's energy is the bicrystal's excess over the perfect crystal, on the same k-points in the plane. The work of separation is the energy to part one boundary into two faces in the same repeat, so it has no plastic work and no larger reconstruction. The faces are as the cut leaves them, and may keep part of the boundary. r²SCAN relaxed the faces on a coarser mesh, and their energy is on the bicrystal's. The values in PBEsol and RPBE are single points on r²SCAN's structures, scaled evenly to each method's own bulk volume. The bicrystal's mesh has 102 k-points, a Gaussian smearing of 0.15 eV is extrapolated to none, and the smooth cutoff's middle is 450 eV in r²SCAN, 450 eV in PBEsol and 450 eV in RPBE. The search for lower electronic states was on for these energies.", "search": "Potentials only proposed the structures. 827 trials, many with annealing, varied the grains' slide and the boundary's number of atoms, in repeats of up to 2 coincidence cells, at the crystal's own composition. Most ran on the learned potential NEP89, and the learned potential PET-MAD ranked the best. The first two searches, which were independent, ended on the same energy. No other form came close on the potential, and r²SCAN relaxed this one. The cut is the weakest that the potential found among 39 flat and wavy ones.", "lab_check": "Our energies of conducting compounds' boundaries have no lab check, as we found no usable measurement.", "our_tests": "These are of samples from all our crystals. Of 62 boundaries searched again, about three times as long and from other seeds, 4 fell by 3 to 5% in energy and no other by over 1%. In 30, grains 1.7 times as thick changed the energy by 1.3% on average (at most 6.5%), and the excess volume by 0.03 Å (10% of its mean). Relaxing 13 again, with no symmetry and the program's own tolerances and test for saddles, left 12 within 0.5%, while one grain of the other transformed. On six, VASP's r²SCAN was within 3% of our DFT code's in the work of separation, and in the energy within 4%, or 0.003 J/m² for a twin of 0.02.", "doubts": ["Its work of separation is an upper bound, as a larger repeat or a further search may find a weaker cut."], "geometry": {"relation": "The upper grain is the lower one turned by 180° about the boundary's normal.", "disorientation_deg": 67, "lower_grain's_directions": {"x": "[1-20]", "y": "[63-5]"}, "r²SCAN_lattice_constants_A": [3.202, 3.202, 7.818], "in_series": ["twins by 180° about the boundary's normal"]}, "boundary_energy_J_m2": {"r²SCAN": 1.096, "PBEsol": 1.014, "RPBE": 0.947}, "work_of_separation_J_m2": {"r²SCAN": 3.96, "PBEsol": 4.4, "RPBE": 3.45}, "agreement": "The methods agree on the sign of the boundary's energy, and span 14% of r²SCAN's value. The methods agree on the sign of the work of separation, and span 24% of r²SCAN's value.", "r²SCAN_form": {"about": "A bond joins unlike atoms within 3.28 Å, so any between like atoms go uncounted. An atom is disturbed if its nearest shells, of twelve or more atoms, lie, as a root mean square, over a tenth of the shortest bond from their places in either grain. A hole's radius is the distance from its middle to the nearest nucleus. Counts are for one boundary.", "excess_volume_A3_per_A2": 0.08, "repeat_in_coincidence_cells": 1, "repeat's_area_A2": 31.9, "the_boundary's_plane_is": "a mirror", "disturbed_atoms_per_nm2": 28.2, "net_bonds_missing_per_nm2": 6.3, "bonds_cut_in_separation_per_nm2": 25.1, "shortest_distances_A": {"bicrystal": {"Mo–Mo": 2.79, "Mo–Si": 2.52, "Si–Si": 2.54}, "bulk": {"Mo–Mo": 3.2, "Mo–Si": 2.6, "Si–Si": 2.58}}, "roomiest_hole's_radius_A": {"bicrystal": 1.91, "bulk": 1.73}}, "r²SCAN_sites": {"about": "The 6 most disturbed of the boundary's unlike sites, and then the bulk's.", "columns": ["element", "height_over_the_boundary_A", "in_each_repeat", "bonds", "shortest_bond_A", "mean_bond_A", "voronoi_volume_A3", "bader_charge_e"], "rows": [["Si", 0.0, 1, 5, 2.54, 2.66, 13.9, -0.15], ["Si", 0.0, 1, 5, 2.62, 2.64, 13.8, -0.15], ["Mo", 0.0, 1, 10, 2.54, 2.63, 13.7, 0.22], ["Mo", 1.4, 2, 9, 2.52, 2.61, 13.6, 0.18], ["Si", 1.27, 2, 4, 2.59, 2.63, 13.6, -0.09], ["Si", 1.3, 2, 5, 2.6, 2.61, 13.5, -0.1], ["Mo", "bulk", null, 10, 2.6, 2.61, 13.3, 0.15], ["Si", "bulk", null, 5, 2.6, 2.61, 13.4, -0.08]]}, "r²SCAN_structure": {"about": "The relaxed bicrystal, in Cartesian Å. One boundary lies at z = 12.63, and the other at about 0.", "cell": [[7.159, 0.0, 0.0], [-0.716, 4.46, 0.0], [0.0, 0.0, 25.25]], "atoms": ["Si 0.40 1.84 0.00", "Si 5.39 0.27 0.00", "Mo 2.48 3.29 0.00", "Si 4.68 2.45 1.27", "Si 2.50 0.99 1.30", "Mo -0.35 3.97 1.40", "Mo 4.65 0.18 2.51", "Si 1.79 3.16 2.54", "Si 6.82 1.67 2.55", "Si 6.08 3.85 3.80", "Si 3.94 2.33 3.80", "Mo 1.80 0.86 3.81", "Si 3.94 0.07 5.05", "Mo 6.08 1.54 5.07", "Si 1.07 3.02 5.07", "Si 1.07 0.75 6.30", "Mo 3.22 2.23 6.31", "Si 5.37 3.71 6.32", "Si 5.37 1.44 7.56", "Mo 0.36 2.92 7.56", "Si 2.50 4.39 7.58", "Mo 4.64 3.60 8.81", "Si 2.50 2.13 8.82", "Si 0.36 0.61 8.82", "Si -0.37 2.79 10.07", "Si 4.65 1.30 10.09", "Mo 1.79 4.28 10.11", "Mo 6.79 0.49 11.23", "Si 3.95 3.47 11.33", "Si 1.76 2.01 11.36", "Si 6.05 2.62 12.63", "Si 1.05 4.19 12.63", "Mo 3.96 1.17 12.63", "Si 1.76 2.01 13.89", "Si 3.95 3.47 13.92", "Mo 6.79 0.49 14.02", "Mo 1.79 4.28 15.14", "Si 4.65 1.30 15.16", "Si -0.37 2.79 15.18", "Si 0.36 0.61 16.43", "Si 2.50 2.13 16.43", "Mo 4.64 3.60 16.44", "Si 2.50 4.39 17.67", "Mo 0.36 2.92 17.69", "Si 5.37 1.44 17.69", "Si 5.37 3.71 18.93", "Mo 3.22 2.23 18.94", "Si 1.07 0.75 18.95", "Si 1.07 3.02 20.18", "Mo 6.08 1.54 20.18", "Si 3.94 0.07 20.20", "Mo 1.80 0.86 21.44", "Si 3.94 2.33 21.45", "Si 6.08 3.85 21.45", "Si 6.82 1.67 22.70", "Si 1.79 3.16 22.71", "Mo 4.65 0.18 22.74", "Mo -0.35 3.97 23.85", "Si 2.50 0.99 23.95", "Si 4.68 2.45 23.98"]}, "run_times": ["search for the boundary's low forms, on the learned potential NEP89 (in LAMMPS) and the learned potential PET-MAD, 2 runs: 283 to 292 s each on 16 vCPUs (AMD EPYC).", "r²SCAN relaxation of the bulk, in our DFT code (3 atoms): 138 s on 16 vCPUs (AMD EPYC).", "r²SCAN relaxation of one form of the boundary, with single points of it and of the perfect crystal, in our DFT code (60 atoms): 83 s on 16 vCPUs (AMD EPYC).", "r²SCAN single points of the bicrystal and the perfect crystal, in our DFT code (60 atoms): 373 s on 16 vCPUs (AMD EPYC).", "search for the weakest cut, on the learned potential PET-MAD (60 atoms): 38 s on 16 vCPUs (AMD EPYC).", "r²SCAN relaxation and single point of the cleaved cell, in our DFT code (60 atoms): 297 s on 16 vCPUs (AMD EPYC).", "PBEsol relaxation of the bulk, in our DFT code (3 atoms): 99 s on 16 vCPUs (AMD EPYC).", "PBEsol single points of the bicrystal and the perfect crystal, in our DFT code (60 atoms): 97 s on 16 vCPUs (AMD EPYC).", "PBEsol single point of the cleaved cell, in our DFT code (60 atoms): 129 s on 16 vCPUs (AMD EPYC).", "RPBE relaxation of the bulk, in our DFT code (3 atoms): 151 s on 16 vCPUs (AMD EPYC).", "RPBE single points of the bicrystal and the perfect crystal, in our DFT code (60 atoms): 99 s on 16 vCPUs (AMD EPYC).", "RPBE single point of the cleaved cell, in our DFT code (60 atoms): 170 s on 16 vCPUs (AMD EPYC)."]}